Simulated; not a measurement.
{"property": "nucleation of a metal on a surface: a small cluster, flat against heaped", "metal": "Ag", "atoms": 6, "substrate": "TiN(111), with a full layer of O in the places of the next N", "series": ["Ag clusters on TiN(111), with a full layer of O in the places of the next N, by the number of atoms", "Clusters of 6 atoms on TiN(111), with a full layer of O in the places of the next N, by the metal", "Clusters of 6 Ag atoms, by the substrate"], "slab": "The slab was cut from the bulk crystal, with 7 atomic layers, of which 4 are Ti. The lowest 3 are held at the bulk's places. A held layer of O covers its back. Its cell has 108 atoms. The full, ordered layer is an idealised ending.", "method": "Plane-wave PAW DFT, with a dipole correction, a 3×3 k-mesh and 0.15 eV of Gaussian smearing, from which the energies are extrapolated to none. r²SCAN+rVV10 (cutoff 570 eV) chose the structures. RPBE (510 eV) and PBEsol (510 eV) relaxed those again wherever they give a value, with no wider search. All are on r²SCAN+rVV10's lattice. In the DFT code each final energy had a search for lower electronic states with collinear spins, which doesn't try every magnetic order. There is no spin–orbit, zero-point or thermal term, and no vibrations were calculated. The free atom is in each method's lowest state, which needn't be the real atom's.", "search": "The learned potentials PET-MAD-S v1.6.0 and PET-OMat-S v1.0.0 (with D3) and a third one relaxed 506 random, grown and altered starts, and any that split or came within 4.3 Å of its periodic image was dropped. r²SCAN+rVV10 at 450 eV on a 2×2 k-mesh shifted off Γ began to relax 16 of their low structures, and went on with 7, of which 4 had the full settings. A potential also chose some of the relaxations' steps, but every structure here ends on DFT's own forces (at most 0.06 eV/Å, or 0.08 in the other relaxed methods).", "definitions": "A cluster is heaped if an atom sits on top of others, or stands over 1.2 Å above one and clearly further from the slab, so an upright one counts. Any other is called flat, and can be tilted, puckered or even three-dimensional. Either may be a saddle. One under which a bond of the slab has parted counts apart, as reacted. Reactions, alloying and defects weren't searched for. But for their difference, the energies are of the lower of flat and heaped, and a positive binding is a gain.", "known_errors": "This method missed our own marks against measurements. In r²SCAN+rVV10, dimers' binding on metals had a median error of 47% (0.09 eV; always guessing the measured median gives 34%), too strong in 6 of 14, with the right sign in 10 of 11 changes over 0.1 eV. Lone atoms' binding, nearly all on metals, had a median error of 26% (0.53 eV; always guessing the measured median gives 15%), too strong in 21 of 26, with the right sign in 48 of 62 changes over 0.1 eV. Whether the flat cluster of six is the lower gave the observed wetting in 50 of 59 pairs, and wrongly said 'wets' in 9 and 'does not wet' in 0, while guessing that metals alone are wetted gets 50. No nitride, silica or passivated face was among these. A search of twice the effort from another seed, on 25 random pairs of this sort, ended over 0.1 eV lower for 8 of 129 structures and as much higher for 1 (by at most 1.2 eV, or 11% of that one's binding against free atoms). It found 6 forms that the first hadn't, and missed 3. With a denser mesh (and a metal one layer thicker) or a wider sheet, the binding per atom of 12 clusters of four against free atoms moved by at most 0.09 eV (2%). Heaped less flat moved by at most 0.11 eV (10% of its mean size), but for one case whose new search missed the lowest heap, by 2.0 eV.", "energies_eV": {"binding per atom, against lone adatoms": {"r²SCAN+rVV10": 0.75, "RPBE": 0.68, "PBEsol": 0.82}, "binding of the last atom, against a lone adatom": {"r²SCAN+rVV10": 1.29, "RPBE": 0.36, "PBEsol": 1.19}, "energy per atom over the bulk metal": {"r²SCAN+rVV10": 1.14, "RPBE": 0.8, "PBEsol": 1.16}, "binding per atom, against free atoms": {"r²SCAN+rVV10": 2.03, "RPBE": 1.21, "PBEsol": 1.93}, "binding against two clusters, of 4 and 2 atoms": {"r²SCAN+rVV10": 1.68, "RPBE": 1.06, "PBEsol": 1.83}, "binding against two clusters, of 3 and 3 atoms": {"r²SCAN+rVV10": 0.92, "RPBE": 0.07, "PBEsol": 0.86}}, "agreement_on_the_sign": {"binding per atom, against lone adatoms": "all 3 methods agree"}, "forms_not_found": {"flat": "Of the flat structures that r²SCAN+rVV10 followed, 4 became heaped."}, "structures_in_r²SCAN+rVV10": {"surface_cell_ang": [[10.35, 0.0], [-5.17, 8.96]], "heaped": {"shape": "three-dimensional", "raised_atoms": 2, "distances_between_neighbours_ang": [2.69, 2.69, 2.69, 2.69, 2.69, 2.74, 2.74, 2.79, 2.79, 2.99, 2.99], "each_atom's_nearest_in_the_slab_ang": ["O 2.25", "O 3.83", "O 2.26", "O 2.32", "O 2.31", "O 3.89"], "heights_over_the_clean_slab's_highest_atom_but_H_ang": [2.03, 3.84, 2.01, 2.05, 2.06, 3.92], "largest_move_of_a_slab_atom_but_H_ang": 0.1, "bader_charge_e": 1.41, "atoms'_Hirshfeld_moments_muB": [0.0, 0.0, 0.0, 0.0, 0.0, 0.0], "moment_of_the_cell_muB": 0.0, "work_function_eV": 3.69, "binding_within_the_cluster_lifted_off_and_frozen_eV": 8.67, "binding_of_that_frozen_cluster_to_the_slab_eV": 3.53, "distance_to_its_periodic_image_ang": 6.3, "atoms_from_its_middle_ang": ["Ag -1.59 -0.70 -0.62", "Ag 0.41 -0.23 1.19", "Ag -0.20 1.72 -0.64", "Ag 2.37 0.19 -0.60", "Ag 1.02 -2.14 -0.59", "Ag -2.01 1.16 1.27"], "nearest_slab_atoms_ang": ["O -2.15 -1.70 -2.56", "O 0.41 2.73 -2.57", "O 0.44 -3.20 -2.56", "O 3.00 1.24 -2.57", "O -2.15 1.26 -2.62", "O 3.00 -1.71 -2.61", "O 0.41 -0.22 -2.65", "Ti -1.29 -0.22 -3.68", "Ti 1.29 -1.70 -3.67", "Ti -1.31 2.78 -3.62", "Ti 1.29 1.27 -3.65"]}}, "lone_adatom": {"binding_against_the_free_atom_eV": {"r²SCAN+rVV10": 1.29, "RPBE": 0.53, "PBEsol": 1.1}, "in_r²SCAN+rVV10": {"each_atom's_nearest_in_the_slab_ang": ["O 2.39, O 2.39, O 2.39"], "heights_over_the_clean_slab's_highest_atom_but_H_ang": [1.74], "largest_move_of_a_slab_atom_but_H_ang": 0.08, "bader_charge_e": 0.73, "atoms'_Hirshfeld_moments_muB": [0.0], "moment_of_the_cell_muB": 0.0, "work_function_eV": 4.26}}, "free_atom's_unpaired_electrons": {"r²SCAN+rVV10": 1.0, "RPBE": 1.0, "PBEsol": 1.0}, "bulk_metal_cohesive_energy_eV": {"r²SCAN+rVV10": 3.17, "RPBE": 2.02, "PBEsol": 3.09}, "clean_slab_in_r²SCAN+rVV10": {"work_function_eV": 5.64}, "other_runs": "Those of the lone adatom, the clean slab and the other references are in this pair's record of two atoms, and each smaller cluster's in its own.", "run_times": ["relaxations with a learned potential, and not DFT, 4 runs (114 atoms): 2 to 34 s each on one shared H100.", "search for a cluster's structures on the learned potential PET-MAD-S v1.6.0 (114 atoms): 410 s on 8 vCPUs (Intel Xeon).", "search for a cluster's structures on the learned potential PET-OMat-S v1.0.0 (114 atoms): 585 s on 8 vCPUs (Intel Xeon).", "r²SCAN+rVV10 points of a first look at a cluster (first steps chosen on PET-MAD-S v1.6.0, corrected to them), in the DFT code, 5 runs (114 atoms): 108 to 577 s each on 8 vCPUs (AMD EPYC, Intel Xeon).", "r²SCAN+rVV10 points of a first look at a cluster (first steps chosen on PET-OMat-S v1.0.0, corrected to them), in the DFT code, 6 runs (114 atoms): 109 to 485 s each on 8 vCPUs (AMD EPYC, Intel Xeon).", "r²SCAN+rVV10 points of a first look at a cluster, in the DFT code, 5 runs (114 atoms): 88 to 133 s each on 8 vCPUs (AMD EPYC, Intel Xeon).", "r²SCAN+rVV10 points that relax a cluster (first steps chosen on PET-OMat-S v1.0.0, corrected to them), in the DFT code (114 atoms): 116 s on 8 vCPUs (Intel Xeon).", "r²SCAN+rVV10 points that relax a cluster, with the search for lower states (first steps chosen on PET-OMat-S v1.0.0, corrected to them), in the DFT code, 3 runs (114 atoms): 718 to 1,255 s each on 32 vCPUs (AMD EPYC 9755, Intel Xeon).", "r²SCAN+rVV10 points that relax a cluster, with the search for lower states (first steps chosen on PET-MAD-S v1.6.0, corrected to them), in the DFT code (114 atoms): 963 s on 32 vCPUs (AMD EPYC 9755).", "RPBE points that relax a cluster, with the search for lower states (first steps chosen on PET-MAD-S v1.6.0, corrected to them), in the DFT code (114 atoms): 226 s on 32 vCPUs (AMD EPYC).", "PBEsol points that relax a cluster, with the search for lower states (first steps chosen on PET-MAD-S v1.6.0, corrected to them), in the DFT code (114 atoms): 520 s on 32 vCPUs (AMD EPYC 9755).", "r²SCAN+rVV10 single points of a cluster lifted off its slab, with the search for lower states, in the DFT code (6 atoms): 611 s on 8 vCPUs (AMD EPYC)."]}